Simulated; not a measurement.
{"reaction": "Mo(CH3)F5 + Al(CH3)3 → Mo(CH3)2F4 + Al(CH3)2F", "what": "Exchange of ligands in the gas: F on Mo changes places with CH3 on the Al of Al(CH3)3.", "about": "One reaction of two uncharged molecules in the gas. The first is a precursor for atomic layer or chemical vapour deposition, a fragment of one or the product of its earlier exchanges, and the other a co-reactant, etchant, by-product or radical that it may meet. Such reactions run where doses overlap, and are only analogues of those on a surface. The reaction was listed by rule, so the same pair may react faster in another way, and its molecules may never have been made. Each is taken as a monomer, though some, such as BH3 and many of Al's, dimerise. Formulas show which atoms are joined, and no multiple bonds.", "method": {"program": "PySCF 2.15.1, in Gaussian basis sets with density fitting. Elements beyond Kr have scalar-relativistic core potentials, and lighter ones no relativity.", "search": "The learned potential OrbMol-v2 searched each molecule's shapes, conformers and spins. It sought the path from random guesses with the bonds half made, and by drawing the free molecules together, and followed each saddle down on both sides. Isomers of one complex are taken to interconvert freely.", "structures": "The lowest few forms of each molecule and the lowest path's saddles were relaxed in ωB97X-D3(BJ), in def2-TZVP with def2-SVP on C and H. So were that path's intermediates, and the reactants' complex and the deepest one where the potential binds them by over 34 kJ/mol, in one whole spin. That functional also gave the harmonic vibrations (by finite differences), the dipoles, the Mayer bond orders and the Hirshfeld charges, whose free atoms are spherical, spin-restricted Hartree–Fock ones. A structure that is marked as repeated is ωB97X-V's instead, as are its vibrations.", "energies": "Single points on those structures in def2-TZVPD, with no counterpoise correction. ωB97M-V is the main method, and each molecule has the spin that is lowest in it. Open shells are unrestricted, and so is a singlet saddle, pair's complex or molecule with a partly filled d shell, where ωB97X-D3(BJ) finds that lower. Those states were tested for stability only in that functional, from which the others start. The d⁰ molecules of Cr, Ru and Os were tested too, unless a doubt says otherwise, but are taken as open shells only where all four functionals prefer that by 8 kJ/mol or more, since exact exchange favours it. Other singlet molecules are restricted and untested. r²SCAN has no exact exchange, and usually puts barriers too low. Spin–orbit coupling is left out, but for the levels of free O, OH and halogen atoms, which are from separate first-order PBE0 runs in our DFT code.", "CCSD(T)": "On restricted Hartree–Fock orbitals with a frozen core, in def2-TZVPP, plus MP2's change on going to def2-QZVPP. It isn't extrapolated to a complete basis. Transition metals' outer s and p shells, and the d shells of Ga to Br and In to I, are correlated in these valence bases with no counterpoise correction, which overbinds their saddles and complexes (by up to 26 kJ/mol, or 39%, in a few tests in MP2).", "thermal_terms": "Ideal gases at 1 bar, of rigid rotors with unscaled harmonic vibrations, each in one conformer. The entropy of modes under about 100 cm⁻¹ is damped by Grimme's formula. All the methods share these terms.", "rates": "Transition-state theory from the free reactants over each saddle, with Eckart's tunnelling. That is in series with their meeting, as hard spheres 5 Å across, and with the products' parting, by detailed balance with such a meeting (or for a single product, with its falling apart at kT/h). They're forward rates, in the limit of high pressure, with any complex in a steady state. An error of 10 kJ/mol changes one eightfold at 300 °C. The shared entropies' error can be tenfold too, and isn't in the spread."}, "known_errors": ["Against measurements on small molecules, ωB97M-V missed three of our five marks. Its reaction enthalpies are off by 7 kJ/mol on average (8%) in 27 cases with no transition metal, which passed, and by 20 (24%) in 14 with one, which missed. Its 16 rates of abstraction are off threefold on average, which passed. Its 12 other rates are off twentyfold, and their changes between like cases by 106%, which missed. The worst are its only two of transition metals: Ti(NMe2)4 with NH3 is ten million times too slow, for no known reason, and Fe(CO)4 with H2, which changes spin, 20,000 times too fast. Its 20 activation energies are off by 7 kJ/mol (42%), which missed. In that order CCSD(T), which lacks that Ti case, is off by 6%, 16%, elevenfold, eightfold and 21%. Four more cases have no calculated rate. Nearly all the rates are of silanes and germanes, and none is of Mo, W, Ru, Rh or Ir, nor of an exchange between centres, a silylation, an addition to an oxo or a transfer of O.", "In 47 random cases with a rate, most of them small, a separate search from other random starts gave one over ten times higher in 1 (2%), by 300,000 times, and over ten times lower in 2.", "DFT refines only the potential's lowest saddle for a stage, unless that fails. "], "molecules": {"Mo(CH3)F5": {"spin": "singlet", "reacting_bonds": ["Mo–F 1.84 Å, order 0.97"], "charges_e": ["Mo +1.07"], "dipole_D": 2.47, "symmetry_number": 1}, "Al(CH3)3": {"spin": "singlet", "reacting_bonds": ["Al–C 1.96 Å, order 1.05"], "dipole_D": 0.01, "symmetry_number": 6}, "Mo(CH3)2F4": {"spin": "singlet", "reacting_bonds": ["Mo–C 2.09 Å, order 1.12"], "charges_e": ["Mo +0.97"], "dipole_D": 1.78, "symmetry_number": 2}, "Al(CH3)2F": {"spin": "singlet", "reacting_bonds": ["Al–F 1.67 Å, order 1.06"], "charges_e": ["Al +0.65"], "dipole_D": 1.97, "symmetry_number": 2}}, "reaction_enthalpy_at_298_K_kJ_mol": {"ωB97M-V": -109.8, "PW6B95-D3(BJ)": -111.5, "PBE0-D3(BJ)": -103.9, "r²SCAN-D4": -94.5, "CCSD(T)": -123.2, "range": "28.7 kJ/mol, 26% of their mean size", "signs": "agree"}, "of_which_zero_point_kJ_mol": 2.6, "reaction_entropy_at_298_K_J_mol_K": 7.1, "ωB97M-V_reaction_free_energy_at_1_bar_kJ_mol": {"100 °C": -112.8, "200 °C": -113.9, "300 °C": -115.2, "400 °C": -116.5}, "paths": [{"whole_spin": "singlet", "tries": 128, "path": "The lowest found. A lower one may exist.", "stages": [{"repeated": "So it was repeated in ωB97X-V, which gave any structure and vibrations here. ", "saddle_between": "the reactants' complex and the products' complex, by descents on the potential, whose saddle is like this one", "imaginary_mode_cm-1": "122i", "enthalpy_over_the_free_reactants_at_298_K_kJ_mol": {"ωB97M-V": -39.6, "PW6B95-D3(BJ)": -49.0, "PBE0-D3(BJ)": -40.5, "r²SCAN-D4": -51.9, "range": "12.3 kJ/mol, 27% of their mean size", "signs": "agree"}, "of_which_zero_point_kJ_mol": 5.6, "entropy_at_298_K_J_mol_K": -193.9, "parting": ["Mo–F 1.97 Å, order 0.53", "Al–C 2.02 Å, order 0.85"], "forming": ["Mo–C 3.16 Å, order 0.23", "Al–F 1.94 Å, order 0.34"], "charge_on_the_first_reactants_atoms_e": 0.19, "structure_Å": "Mo 0.00 0.00 0.00; C 0.26 -1.23 -1.70; H 1.30 -1.16 -2.03; H -0.05 -2.25 -1.42; H -0.43 -0.80 -2.44; F -1.64 -0.81 -0.19; F 1.12 0.92 1.33; F 0.92 1.09 -1.14; F 0.29 -1.36 1.16; F -1.10 1.44 0.17; Al 2.98 0.39 1.40; C 3.90 2.06 0.99; H 3.56 2.51 0.04; H 3.76 2.82 1.78; H 4.99 1.91 0.89; C 3.02 -0.91 -0.14; H 2.48 -1.87 -0.18; H 4.06 -1.21 0.12; H 3.10 -0.48 -1.15; C 3.07 -0.49 3.15; H 4.08 -0.88 3.35; H 2.84 0.21 3.97; H 2.37 -1.34 3.24"}], "lowest_complexes_found": [{"what": "the products' complex", "enthalpy_over_the_free_reactants_at_298_K_kJ_mol": {"ωB97M-V": -237.8, "PW6B95-D3(BJ)": -235.1, "PBE0-D3(BJ)": -216.3, "r²SCAN-D4": -220.3, "range": "21.5 kJ/mol, 9% of their mean size", "signs": "agree"}, "entropy_at_298_K_J_mol_K": -198.0, "parting": ["Mo–F 2.15 Å, order 0.40", "Al–C 4.32 Å, order 0.00"], "forming": ["Mo–C 2.10 Å, order 1.14", "Al–F 1.81 Å, order 0.55"], "other_bonds_between_the_two": ["F–Al 1.81 Å, order 0.55"], "charge_on_the_first_reactants_atoms_e": -0.07}, {"what": "the reactants' complex", "enthalpy_over_the_free_reactants_at_298_K_kJ_mol": {"ωB97M-V": -38.7, "PW6B95-D3(BJ)": -45.6, "PBE0-D3(BJ)": -37.6, "r²SCAN-D4": -46.5, "range": "8.9 kJ/mol, 21% of their mean size", "signs": "agree"}, "entropy_at_298_K_J_mol_K": -169.8, "parting": ["Mo–F 1.95 Å, order 0.60", "Al–C 1.98 Å, order 1.00"], "forming": ["Mo–C 3.48 Å, order 0.07", "Al–F 2.00 Å, order 0.27"], "charge_on_the_first_reactants_atoms_e": 0.25}]}], "rates": {"°C": [100, 200, 300, 400], "log10_rate_constant_cm3_per_molecule_and_s": {"ωB97M-V": [-11.0, -11.9, -12.5, -12.8], "PW6B95-D3(BJ)": [-9.9, -10.9, -11.6, -12.1], "PBE0-D3(BJ)": [-10.9, -11.8, -12.4, -12.8], "r²SCAN-D4": [-9.7, -10.6, -11.3, -11.9], "range": [1.3, 1.3, 1.2, 0.9]}, "ωB97M-V_log10_chance_per_collision": [-1.5, -2.4, -3.0, -3.4], "ωB97M-V_limited_at_300_°C_by": "a saddle", "ωB97M-V_tunnelling_factor_at_the_highest_saddle": [1.0, 1.0, 1.0, 1.0]}, "doubts": ["Some of these results are doubtful; see the notes after them."], "notes_on_the_results": {"doubts": ["Its highest saddle lies below the free reactants in electronic energy, where transition-state theory overstates the rate. No barrier was sought on the way into the complex before it."]}, "run_times": ["search over shapes, conformers and spins, with the learned potential OrbMol-v2, 4 runs (10 to 13 atoms): 19 to 46 s each on 4 vCPUs (AMD EPYC).", "ωB97X-D3(BJ) relaxations and vibrations, and single points in four functionals, in PySCF, 2 runs (10 to 13 atoms): 453 to 980 s each on 8 vCPUs (AMD EPYC).", "ωB97X-D3(BJ) relaxations and vibrations, and single points in four functionals, in PySCF, 2 runs (10 to 13 atoms): 127 to 320 s each on 4 vCPUs (AMD EPYC).", "search for a reaction's path, with the learned potential OrbMol-v2, 2 runs (23 atoms): 485 to 785 s each on 16 vCPUs (AMD EPYC, Intel Xeon).", "ωB97X-D3(BJ) saddle search and vibrations, and single points in four functionals, in PySCF (23 atoms): 2,130 s on 16 vCPUs (AMD EPYC).", "ωB97X-V saddle search and vibrations, and single points in four functionals, in PySCF (23 atoms): 2,570 s on 32 vCPUs (AMD EPYC).", "ωB97X-D3(BJ) relaxation of a complex, its vibrations, and single points in four functionals, in PySCF, 2 runs (23 atoms): 2,963 to 3,373 s each on 16 vCPUs (AMD EPYC, Intel Xeon).", "CCSD(T) in a triple-zeta basis, and MP2 in that and a quadruple-zeta one, in PySCF, 2 runs (10 to 13 atoms): 1,304 to 3,465 s each on 16 vCPUs (AMD EPYC, Intel Xeon).", "CCSD(T) in a triple-zeta basis, and MP2 in that and a quadruple-zeta one, in PySCF, 2 runs (10 to 13 atoms): 176 to 398 s each on 8 vCPUs (AMD EPYC)."]}